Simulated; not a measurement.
{"formula": "ScSnF7", "space_group": "P2_1", "property": "Raman spectrum", "method": {"name": "harmonic modes at Γ, from force constants, Born charges and Raman tensors by perturbation theory in r²SCAN, with Placzek's formula for a powder's areas at 532 nm and 300 K, off resonance", "program": "The DFT code, with our own scripts for the modes, their symmetries and their areas", "known_error": "In our tests on 40 insulators, half of 110 measured Raman lines were met within 1.4%, and nine in ten within 7%; the line of largest area was the one that is measured strongest in 8 of 10 crystals (whose spectra we took from memory), and no efficiency was set against a measured one."}, "notes": ["Strongest means of largest area. Widths aren't calculated, and a narrow line may stand taller.", "Only a few kinds of bond are examined in naming a mode's motion, so it may also stretch others.", "Stability away from Γ wasn't calculated.", "The values leave out spin–orbit coupling.", "The remaining notes are on the crystal's structure and ground state.", "The gap of a halide in r²SCAN is typically 25 to 35% too narrow, by our tests."], "caution": "Some of these results are doubtful; see the notes after them.", "structure": {"cell": {"a": 5.666, "b": 5.449, "c": 7.939, "beta": 104.25}, "sites": [["Sc", "2a", 0.1457, 0, 0.1868], ["Sn", "2a", 0.3229, -0.0012, 0.7289], ["F", "2a", 0.0205, 0.2567, 1.0009], ["F", "2a", 0.0421, 0.7745, 0.7009], ["F", "2a", 0.1199, 0.2972, 0.7126], ["F", "2a", 0.2743, 0.9902, 0.4772], ["F", "2a", 0.3831, 0.9777, 0.9811], ["F", "2a", 0.3828, 0.7041, 0.2529], ["F", "2a", 0.4529, 0.2168, 0.2626]], "relaxed_in": "r²SCAN", "starting_structure": "a guess, made by putting other elements into another crystal's structure, and relaxing or resizing it with learned potentials"}, "values": {"lines_allowed_by_symmetry": 51, "strongest_line_cm-1": 650, "strongest_line_percent_of_area": 23, "strongest_line_efficiency_1e-9_per_cm_per_sr": 23, "total_efficiency_1e-9_per_cm_per_sr": 100, "lines": [{"frequency_cm-1": 40, "symmetry": "A", "area_percent_of_strongest": null, "kinetic_energy_and_motion": "F 95%"}, {"frequency_cm-1": 68, "symmetry": "A", "area_percent_of_strongest": 9, "kinetic_energy_and_motion": "Sn 44%, F 41%, Sc 16%"}, {"frequency_cm-1": 72, "symmetry": "B", "area_percent_of_strongest": "<1", "kinetic_energy_and_motion": "F 90%"}, {"frequency_cm-1": 81, "symmetry": "A", "area_percent_of_strongest": 71, "kinetic_energy_and_motion": "F 99%"}, {"frequency_cm-1": 93, "symmetry": "B", "area_percent_of_strongest": 2, "kinetic_energy_and_motion": "F 72%, Sn 25%"}, {"frequency_cm-1": 109, "symmetry": "B", "area_percent_of_strongest": "<1", "kinetic_energy_and_motion": "F 89%"}, {"frequency_cm-1": 136, "symmetry": "A", "area_percent_of_strongest": 2, "kinetic_energy_and_motion": "F 55%, Sn 41%"}, {"frequency_cm-1": 150, "symmetry": "B", "area_percent_of_strongest": "<1", "kinetic_energy_and_motion": "F 90%"}, {"frequency_cm-1": 152, "symmetry": "A", "area_percent_of_strongest": "<1", "kinetic_energy_and_motion": "F 96%"}, {"frequency_cm-1": 158, "symmetry": "A", "area_percent_of_strongest": 4, "kinetic_energy_and_motion": "F 68%, Sn 30%"}, {"frequency_cm-1": 159, "symmetry": "B", "area_percent_of_strongest": "<1", "kinetic_energy_and_motion": "F 70%, Sc 26%"}, {"frequency_cm-1": 166, "symmetry": "A", "area_percent_of_strongest": 1, "kinetic_energy_and_motion": "F 92%"}, {"frequency_cm-1": 175, "symmetry": "B", "area_percent_of_strongest": "<1", "kinetic_energy_and_motion": "F 73%, Sn 23%"}, {"frequency_cm-1": 184, "symmetry": "A", "area_percent_of_strongest": 1, "kinetic_energy_and_motion": "F 93%"}, {"frequency_cm-1": 189, "symmetry": "A", "area_percent_of_strongest": 2, "kinetic_energy_and_motion": "F 74%, Sc 19%"}, {"frequency_cm-1": 190, "symmetry": "B", "area_percent_of_strongest": "<1", "kinetic_energy_and_motion": "F 76%, Sn 16%"}, {"frequency_cm-1": 196, "symmetry": "B", "area_percent_of_strongest": "<1", "kinetic_energy_and_motion": "F 80%"}, {"frequency_cm-1": 216, "symmetry": "B", "area_percent_of_strongest": 1, "kinetic_energy_and_motion": "F 90%"}, {"frequency_cm-1": 220, "symmetry": "A", "area_percent_of_strongest": 6, "kinetic_energy_and_motion": "F 73%, Sc 17%"}, {"frequency_cm-1": 225, "symmetry": "A", "area_percent_of_strongest": 7, "kinetic_energy_and_motion": "F 85%"}, {"frequency_cm-1": 228, "symmetry": "B", "area_percent_of_strongest": 7, "kinetic_energy_and_motion": "F 83%"}, {"frequency_cm-1": 232, "symmetry": "A", "area_percent_of_strongest": 18, "kinetic_energy_and_motion": "F 79%, Sc 17%"}, {"frequency_cm-1": 235, "symmetry": "A", "area_percent_of_strongest": 13, "kinetic_energy_and_motion": "F 74%, Sc 19%"}, {"frequency_cm-1": 240, "symmetry": "B", "area_percent_of_strongest": 1, "kinetic_energy_and_motion": "F 51%, Sc 47%"}, {"frequency_cm-1": 256, "symmetry": "B", "area_percent_of_strongest": "<1", "kinetic_energy_and_motion": "F 80%"}, {"frequency_cm-1": 259, "symmetry": "A", "area_percent_of_strongest": 3, "kinetic_energy_and_motion": "F 95%"}, {"frequency_cm-1": 264, "symmetry": "B", "area_percent_of_strongest": 1, "kinetic_energy_and_motion": "F 95%"}, {"frequency_cm-1": 278, "symmetry": "B", "area_percent_of_strongest": 3, "kinetic_energy_and_motion": "F 92%"}, {"frequency_cm-1": 282, "symmetry": "A", "area_percent_of_strongest": 5, "kinetic_energy_and_motion": "F 62%, Sc 25%"}, {"frequency_cm-1": 287, "symmetry": "A", "area_percent_of_strongest": 5, "kinetic_energy_and_motion": "F 62%, Sc 25%"}, {"frequency_cm-1": 307, "symmetry": "B", "area_percent_of_strongest": 8, "kinetic_energy_and_motion": "F 97%"}, {"frequency_cm-1": 318, "symmetry": "B", "area_percent_of_strongest": 1, "kinetic_energy_and_motion": "Sc 50%, F 31%, Sn 19%; stretches Sc–F"}, {"frequency_cm-1": 330, "symmetry": "A", "area_percent_of_strongest": 1, "kinetic_energy_and_motion": "F 78%, Sc 17%"}, {"frequency_cm-1": 336, "symmetry": "A", "area_percent_of_strongest": 9, "kinetic_energy_and_motion": "F 68%, Sc 23%; stretches Sc–F"}, {"frequency_cm-1": 365, "symmetry": "B", "area_percent_of_strongest": 3, "kinetic_energy_and_motion": "Sc 49%, F 45%"}, {"frequency_cm-1": 373, "symmetry": "B", "area_percent_of_strongest": 1, "kinetic_energy_and_motion": "F 66%, Sc 31%"}, {"frequency_cm-1": 382, "symmetry": "A", "area_percent_of_strongest": 16, "kinetic_energy_and_motion": "Sc 59%, F 39%; stretches Sc–F"}, {"frequency_cm-1": 421, "symmetry": "A", "area_percent_of_strongest": "<1", "kinetic_energy_and_motion": "F 87%; stretches Sc–F"}, {"frequency_cm-1": 461, "symmetry": "A", "area_percent_of_strongest": 51, "kinetic_energy_and_motion": "F 93%; stretches Sn–F and Sc–F"}, {"frequency_cm-1": 461, "symmetry": "B", "area_percent_of_strongest": 30, "kinetic_energy_and_motion": "F 95%; stretches Sc–F"}, {"frequency_cm-1": 467, "symmetry": "A", "area_percent_of_strongest": 5, "kinetic_energy_and_motion": "F 99%; stretches Sn–F and Sc–F"}, {"frequency_cm-1": 470, "symmetry": "B", "area_percent_of_strongest": 18, "kinetic_energy_and_motion": "F 95%; stretches Sc–F and Sn–F"}, {"frequency_cm-1": 538, "symmetry": "B", "area_percent_of_strongest": 4, "kinetic_energy_and_motion": "F 86%; stretches Sn–F"}, {"frequency_cm-1": 540, "symmetry": "A", "area_percent_of_strongest": 5, "kinetic_energy_and_motion": "F 87%; stretches Sn–F"}, {"frequency_cm-1": 548, "symmetry": "A", "area_percent_of_strongest": 13, "kinetic_energy_and_motion": "F 86%; stretches Sn–F"}, {"frequency_cm-1": 550, "symmetry": "B", "area_percent_of_strongest": 2, "kinetic_energy_and_motion": "F 87%; stretches Sn–F"}, {"frequency_cm-1": 581, "symmetry": "B", "area_percent_of_strongest": "<1", "kinetic_energy_and_motion": "F 85%; stretches Sn–F"}, {"frequency_cm-1": 588, "symmetry": "A", "area_percent_of_strongest": 5, "kinetic_energy_and_motion": "F 77%, Sn 21%; stretches Sn–F"}, {"frequency_cm-1": 598, "symmetry": "B", "area_percent_of_strongest": "<1", "kinetic_energy_and_motion": "F 95%; stretches Sn–F and Sc–F"}, {"frequency_cm-1": 630, "symmetry": "B", "area_percent_of_strongest": "<1", "kinetic_energy_and_motion": "F 98%; stretches Sc–F and Sn–F"}, {"frequency_cm-1": 650, "symmetry": "A", "area_percent_of_strongest": 100, "kinetic_energy_and_motion": "F 98%; stretches Sn–F and Sc–F"}], "optical_modes_by_where_symmetry_allows_them": {"Raman and infrared": "26A + 25B"}, "mean_electronic_permittivity": 2.34}, "ground_state": {"method": "r²SCAN", "program": "dft", "energy_above_hull_meV_per_atom": 5, "magnetic_order": "none"}, "notes_on_the_results": {"notes": ["Its lines under 50 cm⁻¹ aren't counted among the strongest, in the shares or in the efficiencies. They lie close to the laser's own line, and their areas go nearly as the inverse square of an unsure frequency. As calculated, and in percent of the strongest line above 50 cm⁻¹, the area is 2 at 40 cm⁻¹.", "The line at 81 cm⁻¹ is 71% as strong as the strongest, so the calculation's error could make them change places.", "In the vibration at 650 cm⁻¹, with the largest move of an atom taken as 0.1 Å, the first-order changes of length include +0.05 to +0.10 Å for Sn–F (1.95 to 1.98 Å long, and changing most at 1.95) and −0.11 to +0.01 Å for Sc–F (2.03 to 2.36 Å long, and changing most at 2.24).", "For the three strongest lines above 50 cm⁻¹, the sites with at least 15% of the kinetic energy are: F4 (26%), F7 (24%) and F6 (19%) in the A line at 650 cm⁻¹; F3 (27%), F2 (22%), F6 (19%) and F7 (18%) in the A line at 81 cm⁻¹; F4 (35%), F5 (26%) and F7 (18%) in the A line at 461 cm⁻¹. An element's sites are numbered in the structure's order.", "Polar modes are given at their transverse frequencies, with only the Raman area that is scattered within about 15 cm⁻¹ of those. Their longitudinal and oblique waves scatter at other frequencies, up to 665 cm⁻¹, and are left out of the lines, the total and the shares.", "The remaining notes are on the crystal's structure and ground state.", "The crystal lies 5 meV per atom above another structure of this formula, one built by analogy with a form of SmSnF₇, in space group P2_1/c."]}, "run_times": {"this_property": ["r²SCAN DFPT Γ-point phonons, permittivity and Born charges with their ground state (18 atoms, 36 k-points, further k-points of its own for the field's response): 49 s on 16 vCPUs (Intel Xeon).", "r²SCAN DFPT Raman tensors and χ⁽²⁾ with their ground state (18 atoms, 18 k-points, 48-point k-mesh for the density and further k-points of its own for the field's response): 94 s on 16 vCPUs (Intel Xeon).", "Together these used 38 vCPU-minutes."]}}